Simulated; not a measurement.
{"material": "P6₃/m Si₃N₄(11-20) on I-42d ZnSnAs₂(101)", "family": "junctions of semiconductors and insulators", "design": {"substrate": "ZnSnAs2", "film": "Si3N4", "fit": 1}, "method": "One abrupt interface between two stoichiometric slabs in vacuum, at 0 K, with the film strained to the substrate. Indices are on the axes of each space group's standard setting. Each crystal was relaxed beforehand in r²SCAN+rVV10 in VASP. The learned potential PET-MAD ranked its faces and endings, and with D3 chose the arrangement, and but for magnetic metals and some other magnets set the film's thinning and inner displacements and each slab's far face, which DFT holds as they are. r²SCAN+rVV10 in our DFT code (PAW, 480 eV, dipole correction) relaxed up to 6 Å on each side of the interface, and the same atoms of each slab alone, for up to three pairs of endings. The values are those of the pair with the highest work of separation less the cost of its two cuts, which is the potential's less what the bare slabs gain in DFT. Band edges are those of the unstrained bulk crystals in HSE06, plus any spin–orbit shift from r²SCAN in VASP, lined up by the atoms' potentials in each slab's middle, and followed to the interface along any field there.", "check_against_measurements": {"summary": "The valence offsets were compared with published measurements on 103 pairs, whatever face was measured, and the conduction offsets on 40, many of them derived from measured gaps. They were 0.91 and 0.93 eV off (root mean square). Half of the valence offsets were within 0.38 eV, but 19 missed by over 1 eV, and the worst by 3.9 eV. Sorted afterwards, those with a face that is said to be made neutral by a partly filled plane, or with a warning of a field, did no better than predicting no change, and those with a gap of over 6 eV were about 1.2 eV off. The work and the dipole are unchecked. About a fifth of the library was added after this comparison: most of its magnets, ordered alloys and semimetals, every crystal of over 24 atoms, and those with Pr, Nd or a noble gas.", "properties": {"valence offset": {"bar": "missed, with a mean error in a change of 0.92 eV, against a bar of 0.35 and 1.76 for predicting no change", "least_change_taken_as_resolved": "0.95 eV"}, "conduction offset": {"bar": "missed, with a mean error in a change of 0.70 eV, against a bar of 0.35 and 1.42 for predicting no change", "least_change_taken_as_resolved": "0.95 eV"}}}, "known_limit": "Our DFT code often warns that a k-mesh, which is shifted off Γ, lacks the crystal's symmetry. For 107 bulk crystals with that warning, the HSE06 gaps were within 0.1 eV of VASP's. Its effect on the slabs is untested.", "warnings": ["Nothing tests how far the two crystals would react in time, or whether this interface could be grown. Other faces, endings or oxygen contents can give very different values."], "caution": "Some of these results are doubtful; see the notes after them.", "substrate": {"formula": "ZnSnAs2", "space_group": "I-42d", "lattice_lengths_A": [5.851, 5.851, 11.709], "face": "(101)", "cells_in_the_ending": 2, "outer_planes_before_relaxing": "Zn, As at 0.7 Å, Zn at 1.3 Å, As₂ at 1.8 Å", "on_the_relaxed_bare_face": "each element's outermost atom lies at a depth of 0.0 Å for As, 0.6 Å for Zn and 2.1 Å for Sn", "hse06_gap_eV": 0.64, "r2scan_rvv10_gap_without_spin_orbit_coupling_eV": 0.35, "spin_orbit_coupling_included": true, "bare_ionisation_energy_eV": 5.03, "bare_electron_affinity_eV": 4.39}, "film": {"formula": "Si3N4", "space_group": "P6_3/m", "lattice_lengths_A": [7.597, 7.597, 2.903], "face": "(11-20)", "cells_in_the_ending": 1, "outer_planes_before_relaxing": "Si₂N, N at 1.1 Å, N at 1.4 Å, SiN₂ at 2.3 Å (the cut goes through a plane of Si₂N₂, and leaves it partly filled, with Si₂N)", "on_the_relaxed_bare_face": "each element's outermost atom lies at a depth of 0.0 Å for Si and 0.3 Å for N", "note": "The lattice lengths are the unstrained crystal's, and the bare levels the strained film's.", "hse06_gap_eV": 5.79, "r2scan_rvv10_gap_without_spin_orbit_coupling_eV": 4.97, "spin_orbit_coupling_included": false, "bare_ionisation_energy_eV": 6.56, "bare_electron_affinity_eV": 0.76}, "fit": "2 cells of Si₃N₄(11-20) on 2 of ZnSnAs₂(101), with [0001] along [010], in 76.6 Å² and 220 atoms; the film is strained by +0.8% and −0.5% in the plane and +0.1% along its normal", "values": {"valence_offset_eV": -0.94, "conduction_offset_eV": 4.21, "work_of_separation_J_per_m2": 2.07, "shortest_distance_across_A": 1.88, "interface_dipole_eV": 0.58, "alignment": "straddling (type I), with the lower conduction edge in ZnSnAs₂ and the higher valence edge in ZnSnAs₂"}, "standard_errors": {"work_of_separation_J_per_m2": 0.27, "valence_offset_eV": 0.21, "conduction_offset_eV": 0.21, "interface_dipole_eV": 1.53}, "definitions": {"valence_offset_eV": "The film's valence edge less the substrate's.", "conduction_offset_eV": "The film's conduction edge less the substrate's.", "work_of_separation_J_per_m2": "The energy to part the interface into two relaxed slabs, with the film still strained.", "shortest_distance_across_A": "The shortest distance between an atom of the substrate and one of the film.", "interface_dipole_eV": "How far joining raises the film's levels against the substrate's, from where a common vacuum level puts them.", "standard_errors": "Rough allowances for tied endings, a field in a slab, charge in r²SCAN's bands or a semimetal's gap on the k-mesh. They aren't statistical, and leave out the method's own error."}, "search": ["the learned potential PET-MAD, with D3's dispersion, relaxed 32 placings of 2 pairs of endings, and has a work of separation of 2.05 J/m² for this one", "ZnSnAs₂(101) is made neutral by a partly filled outer plane, and ends, before relaxing and in 2 cells of its face, in Zn, As at 0.7 Å, Zn at 1.3 Å, As₂ at 1.8 Å", "Si₃N₄ ends, before relaxing and in one cell of its face, in Si₂N, N at 1.1 Å, N at 1.4 Å, SiN₂ at 2.3 Å (the cut goes through a plane of Si₂N₂, and leaves it partly filled, with Si₂N)"], "other_endings": ["in the same DFT with Si₃N₄ ending in N, Si₂N at 1.0 Å, N at 1.4 Å, SiN₂ at 2.4 Å (the cut goes through a plane of Si₂N₂, and leaves it partly filled, with N), which ranks 0.03 J/m² behind: valence offset −1.36 eV, conduction offset +3.79 eV, dipole +3.65 eV and work of separation 1.53 J/m², with a bare ionisation energy of 10.04 eV for Si₃N₄ and N–Zn nearest across (its joined cell's furthest atom, of As, moved 1.36 Å; less sure, for a field in a slab, next to no gap in the joined cell, states deep in a bare slab's gap, a rearranged joined cell and a rearranged bare slab)", "another pair of endings ties with the first, in this ranking or in the potential's alone, so its values could have come first"], "bonding": "shortest distance across 1.88 Å (N–As, the film's atom first); contacts within 1.17 times their covalent radii and 0.7 Å of both atoms' shortest: N–As 2.6 per nm² at 1.88–1.93 Å, N–Zn 2.6 per nm² at 1.95–1.99 Å, Si–As 3.9 per nm² at 2.45–2.58 Å, Si–Sn 1.3 per nm² at 2.54 Å", "structure": {"cell_A": [[5.851, 0.0, 0.0], [0.0, 13.089, 0.0], [0.0, 0.0, 60.48]], "symbols": "Zn As Zn As As Sn Sn As As Sn Sn As As Zn Zn As As Zn Zn As As Sn Sn As As Sn Sn As As Zn Zn As As Zn Zn As As Sn Sn As As Sn Sn As As Zn Zn As As Zn Zn As As Sn Sn As As Sn Sn As As Zn Zn As As Zn Zn As As Sn Sn As As Sn Sn As As Zn As Zn Si N Si N N Si N N Si N N Si N Si Si N Si N N Si N N Si N N Si N Si Si N Si N N Si N N Si N N Si N Si Si N Si N N Si N N Si N N Si N Si Si N Si N N Si N N Si N N Si N Si Si N Si N N Si N N Si N N Si N Si Si N Si N N Si N N Si N N Si N Si Si N Si N N Si N N Si N N Si N Si Si N Si N N Si N N Si N N Si N Si Si N Si N N Si N N Si N N Si N Si", "substrate_atoms": 80, "positions_from_the_learned_potential_A": [[0.04, 0.65, 7.58], [1.7, 2.16, 7.03], [0.47, 3.81, 8.3], [4.28, 12.25, 8.39], [1.62, 5.97, 8.31], [2.92, 1.29, 9.17], [0.33, 7.77, 9.61], [1.69, 9.93, 9.62], [4.54, 3.26, 9.87], [5.84, 11.76, 10.46], [2.95, 5.23, 10.46], [1.46, 0.71, 11.28], [4.32, 7.31, 11.32], [0.03, 2.61, 11.81], [2.84, 9.26, 11.74], [4.24, 11.14, 12.45], [1.33, 4.6, 12.44], [2.93, 0.01, 13.1], [0.0, 6.55, 13.1], [4.39, 1.91, 13.63], [1.46, 8.46, 13.63], [2.93, 3.94, 14.41], [0.0, 10.48, 14.41], [1.6, 12.44, 15.06], [4.53, 5.9, 15.06], [0.0, 1.32, 15.71], [2.93, 7.86, 15.71], [1.46, 3.34, 16.49], [4.39, 9.89, 16.49], [0.0, 5.24, 17.02], [2.93, 11.79, 17.02], [4.25, 0.66, 17.68], [1.32, 7.21, 17.68], [2.93, 2.63, 18.33], [0.0, 9.17, 18.33], [4.39, 4.53, 18.86], [1.46, 11.07, 18.86], [2.93, 6.55, 19.64], [0.0, 0.01, 19.64], [1.6, 1.97, 20.29], [4.53, 8.51, 20.29], [0.0, 3.93, 20.95], [2.93, 10.48, 20.95], [1.46, 5.96, 21.73], [4.39, 12.5, 21.73], [0.0, 7.86, 22.26], [2.93, 1.31, 22.26], [4.25, 3.28, 22.91], [1.32, 9.82, 22.91], [2.93, 5.24, 23.57], [0.0, 11.79, 23.57], [4.39, 7.14, 24.1], [1.46, 0.6, 24.1], [2.93, 9.17, 24.87], [0.0, 2.62, 24.87], [1.6, 4.58, 25.53], [4.53, 11.13, 25.53], [0.0, 6.55, 26.18], [2.93, 0.0, 26.18], [1.46, 8.57, 26.96], [4.39, 2.03, 26.96], [0.0, 10.47, 27.49], [2.93, 3.93, 27.49], [4.2, 5.95, 28.14], [1.3, 12.44, 28.13], [2.93, 7.96, 28.85], [5.78, 1.22, 28.87], [4.46, 9.75, 29.4], [1.35, 3.21, 29.12], [2.84, 11.66, 30.08], [0.23, 5.45, 29.88], [1.62, 7.39, 30.88], [4.31, 0.5, 31.05], [5.45, 9.22, 31.87], [2.94, 2.82, 31.05], [1.49, 11.11, 32.18], [4.77, 4.49, 31.85], [2.96, 6.09, 32.55], [2.69, 7.02, 34.77], [4.0, 9.7, 34.65], [4.07, 0.35, 53.45], [5.53, 1.43, 53.45], [5.53, 2.87, 52.61], [4.07, 3.58, 52.24], [4.07, 12.66, 51.95], [5.53, 12.09, 51.12], [5.53, 10.45, 50.9], [4.07, 6.12, 50.94], [4.07, 4.51, 50.62], [5.53, 3.82, 49.95], [5.53, 12.96, 49.59], [4.07, 7.14, 49.59], [5.54, 8.06, 49.47], [5.53, 9.78, 49.35], [4.07, 0.24, 48.73], [4.07, 1.95, 48.5], [5.53, 2.87, 48.49], [4.07, 10.22, 48.49], [4.07, 6.12, 48.13], [5.54, 5.65, 47.35], [5.53, 3.93, 47.13], [4.07, 12.65, 47.14], [4.07, 10.94, 46.92], [5.53, 10.45, 46.12], [5.54, 6.34, 45.76], [4.07, 0.6, 45.76], [5.53, 1.53, 45.74], [5.53, 3.25, 45.54], [4.07, 6.78, 44.93], [4.07, 8.5, 44.74], [5.54, 9.44, 44.71], [4.07, 3.68, 44.71], [4.07, 12.68, 44.35], [5.53, 12.19, 43.55], [5.53, 10.48, 43.33], [4.07, 6.1, 43.34], [4.07, 4.39, 43.12], [5.53, 3.9, 42.32], [5.54, 12.89, 41.96], [4.07, 7.14, 41.96], [5.53, 8.08, 41.94], [5.53, 9.8, 41.74], [4.07, 0.23, 41.13], [4.07, 1.96, 40.93], [5.54, 2.89, 40.91], [4.07, 10.23, 40.91], [4.07, 6.14, 40.55], [5.53, 5.64, 39.75], [5.53, 3.93, 39.53], [4.07, 12.66, 39.53], [4.07, 10.95, 39.33], [5.53, 10.47, 38.55], [5.54, 6.31, 38.13], [4.06, 0.59, 38.13], [5.52, 1.53, 38.11], [5.52, 3.25, 37.95], [4.07, 6.81, 37.36], [4.07, 8.51, 37.21], [5.54, 9.45, 37.14], [4.05, 3.68, 37.12], [4.06, 12.69, 36.71], [5.5, 12.04, 35.94], [5.49, 10.38, 35.73], [4.01, 6.13, 35.76], [4.04, 4.43, 35.58], [5.54, 3.98, 34.82], [5.46, 12.68, 34.29], [4.06, 0.25, 33.58], [4.03, 1.94, 33.79], [5.46, 2.84, 33.57], [1.14, 0.35, 53.45], [2.61, 1.43, 53.45], [2.61, 2.87, 52.61], [1.14, 3.58, 52.24], [1.14, 12.66, 51.95], [2.61, 12.09, 51.12], [2.6, 10.45, 50.9], [1.15, 6.12, 50.94], [1.14, 4.51, 50.62], [2.61, 3.82, 49.95], [2.61, 12.96, 49.59], [1.15, 7.14, 49.59], [2.61, 8.06, 49.47], [2.61, 9.78, 49.35], [1.14, 0.24, 48.73], [1.15, 1.95, 48.5], [2.61, 2.87, 48.49], [1.15, 10.22, 48.49], [1.15, 6.12, 48.13], [2.61, 5.65, 47.35], [2.61, 3.93, 47.13], [1.15, 12.65, 47.14], [1.15, 10.94, 46.92], [2.61, 10.45, 46.12], [2.61, 6.34, 45.76], [1.14, 0.6, 45.76], [2.61, 1.53, 45.74], [2.61, 3.25, 45.54], [1.15, 6.78, 44.93], [1.15, 8.5, 44.74], [2.61, 9.44, 44.71], [1.15, 3.68, 44.71], [1.14, 12.68, 44.35], [2.61, 12.19, 43.55], [2.61, 10.48, 43.33], [1.15, 6.1, 43.34], [1.15, 4.39, 43.12], [2.61, 3.9, 42.32], [2.61, 12.89, 41.96], [1.14, 7.14, 41.96], [2.61, 8.08, 41.94], [2.61, 9.8, 41.74], [1.15, 0.23, 41.13], [1.15, 1.96, 40.93], [2.61, 2.89, 40.91], [1.15, 10.23, 40.91], [1.14, 6.14, 40.55], [2.61, 5.64, 39.75], [2.61, 3.93, 39.54], [1.14, 12.66, 39.53], [1.14, 10.95, 39.34], [2.61, 10.46, 38.56], [2.61, 6.35, 38.18], [1.13, 0.57, 38.12], [2.59, 1.52, 38.1], [2.59, 3.24, 37.96], [1.16, 6.83, 37.35], [1.15, 8.52, 37.24], [2.6, 9.47, 37.14], [1.14, 3.72, 37.13], [1.11, 12.65, 36.7], [2.6, 12.1, 35.94], [2.6, 10.44, 35.75], [1.25, 6.2, 35.73], [1.14, 4.5, 35.59], [2.55, 3.95, 34.73], [2.61, 12.85, 34.34], [1.1, 13.09, 33.52], [1.0, 1.8, 33.51], [2.5, 2.71, 33.55]], "relaxed_positions_A": [[0.04, 0.65, 7.58], [1.7, 2.16, 7.03], [0.47, 3.81, 8.3], [4.28, 12.25, 8.39], [1.62, 5.97, 8.31], [2.92, 1.29, 9.17], [0.33, 7.77, 9.61], [1.69, 9.93, 9.62], [4.54, 3.26, 9.87], [5.84, 11.76, 10.46], [2.95, 5.23, 10.46], [1.46, 0.71, 11.28], [4.32, 7.31, 11.32], [0.03, 2.61, 11.81], [2.84, 9.26, 11.74], [4.24, 11.14, 12.45], [1.33, 4.6, 12.44], [2.93, 0.01, 13.1], [0.0, 6.55, 13.1], [4.39, 1.91, 13.63], [1.46, 8.46, 13.63], [2.93, 3.94, 14.41], [0.0, 10.48, 14.41], [1.6, 12.44, 15.06], [4.53, 5.9, 15.06], [0.0, 1.32, 15.71], [2.93, 7.86, 15.71], [1.46, 3.34, 16.49], [4.39, 9.89, 16.49], [0.0, 5.24, 17.02], [2.93, 11.79, 17.02], [4.25, 0.66, 17.68], [1.32, 7.21, 17.68], [2.93, 2.63, 18.33], [0.0, 9.17, 18.33], [4.39, 4.53, 18.86], [1.46, 11.07, 18.86], [2.93, 6.55, 19.64], [0.0, 0.01, 19.64], [1.6, 1.97, 20.29], [4.53, 8.51, 20.29], [0.0, 3.93, 20.95], [2.93, 10.48, 20.95], [1.46, 5.96, 21.73], [4.39, 12.5, 21.73], [0.0, 7.86, 22.26], [2.93, 1.31, 22.26], [4.25, 3.28, 22.91], [1.32, 9.82, 22.91], [2.93, 5.24, 23.57], [0.0, 11.79, 23.57], [4.39, 7.14, 24.1], [1.46, 0.6, 24.1], [2.93, 9.17, 24.87], [0.0, 2.62, 24.87], [1.6, 4.58, 25.53], [4.53, 11.13, 25.53], [0.0, 6.55, 26.18], [2.93, 0.0, 26.18], [1.46, 8.57, 26.96], [4.39, 2.03, 26.96], [0.0, 10.47, 27.49], [2.93, 3.93, 27.49], [4.21, 5.94, 28.14], [1.3, 12.44, 28.13], [2.93, 7.97, 28.86], [5.76, 1.2, 28.89], [4.48, 9.74, 29.42], [1.34, 3.2, 29.12], [2.81, 11.62, 30.07], [0.24, 5.44, 29.88], [1.6, 7.41, 30.88], [4.31, 0.46, 31.05], [5.43, 9.22, 31.91], [2.96, 2.79, 31.03], [1.52, 11.06, 32.22], [4.75, 4.49, 31.85], [2.94, 6.13, 32.53], [2.72, 7.04, 34.75], [3.99, 9.64, 34.64], [4.07, 0.36, 53.47], [5.54, 1.43, 53.46], [5.54, 2.87, 52.62], [4.08, 3.58, 52.25], [4.07, 12.66, 51.96], [5.54, 12.1, 51.13], [5.53, 10.45, 50.91], [4.08, 6.12, 50.95], [4.08, 4.52, 50.64], [5.54, 3.82, 49.96], [5.54, 12.96, 49.6], [4.08, 7.14, 49.6], [5.54, 8.06, 49.49], [5.54, 9.78, 49.36], [4.08, 0.24, 48.75], [4.08, 1.95, 48.52], [5.54, 2.88, 48.5], [4.08, 10.23, 48.5], [4.08, 6.12, 48.15], [5.54, 5.66, 47.36], [5.54, 3.93, 47.14], [4.08, 12.65, 47.15], [4.08, 10.94, 46.94], [5.54, 10.45, 46.13], [5.54, 6.35, 45.77], [4.08, 0.6, 45.77], [5.54, 1.54, 45.75], [5.54, 3.26, 45.55], [4.08, 6.78, 44.94], [4.08, 8.5, 44.75], [5.54, 9.44, 44.72], [4.08, 3.69, 44.72], [4.08, 12.69, 44.36], [5.54, 12.19, 43.56], [5.54, 10.48, 43.34], [4.08, 6.1, 43.35], [4.08, 4.39, 43.13], [5.54, 3.9, 42.33], [5.54, 12.89, 41.97], [4.08, 7.14, 41.97], [5.54, 8.08, 41.95], [5.54, 9.8, 41.75], [4.08, 0.24, 41.14], [4.08, 1.96, 40.95], [5.54, 2.89, 40.92], [4.08, 10.23, 40.92], [4.08, 6.14, 40.56], [5.54, 5.65, 39.76], [5.54, 3.93, 39.54], [4.07, 12.67, 39.54], [4.08, 10.95, 39.34], [5.54, 10.47, 38.55], [5.55, 6.3, 38.14], [4.07, 0.59, 38.14], [5.53, 1.54, 38.11], [5.53, 3.25, 37.95], [4.08, 6.8, 37.37], [4.07, 8.51, 37.21], [5.54, 9.44, 37.15], [4.06, 3.69, 37.12], [4.07, 12.69, 36.71], [5.51, 12.04, 35.95], [5.49, 10.37, 35.73], [4.02, 6.14, 35.76], [4.05, 4.44, 35.57], [5.55, 3.99, 34.81], [5.48, 12.67, 34.29], [4.07, 0.24, 33.61], [4.04, 1.94, 33.79], [5.47, 2.84, 33.56], [1.15, 0.36, 53.47], [2.61, 1.43, 53.46], [2.61, 2.87, 52.62], [1.15, 3.58, 52.25], [1.15, 12.66, 51.96], [2.61, 12.1, 51.13], [2.61, 10.45, 50.91], [1.15, 6.12, 50.95], [1.15, 4.52, 50.64], [2.61, 3.82, 49.96], [2.61, 12.96, 49.6], [1.15, 7.14, 49.6], [2.62, 8.06, 49.49], [2.61, 9.78, 49.36], [1.15, 0.24, 48.75], [1.15, 1.95, 48.52], [2.61, 2.88, 48.5], [1.15, 10.23, 48.5], [1.15, 6.12, 48.15], [2.62, 5.66, 47.36], [2.62, 3.93, 47.14], [1.15, 12.65, 47.15], [1.15, 10.94, 46.94], [2.61, 10.45, 46.13], [2.62, 6.35, 45.77], [1.15, 0.6, 45.77], [2.61, 1.54, 45.75], [2.61, 3.26, 45.55], [1.15, 6.78, 44.94], [1.16, 8.5, 44.75], [2.62, 9.44, 44.72], [1.15, 3.69, 44.72], [1.15, 12.69, 44.36], [2.61, 12.19, 43.56], [2.62, 10.48, 43.34], [1.15, 6.1, 43.35], [1.15, 4.39, 43.13], [2.61, 3.9, 42.33], [2.62, 12.89, 41.97], [1.15, 7.14, 41.97], [2.61, 8.08, 41.95], [2.61, 9.8, 41.75], [1.15, 0.24, 41.14], [1.16, 1.96, 40.95], [2.62, 2.89, 40.92], [1.15, 10.23, 40.92], [1.15, 6.14, 40.56], [2.61, 5.65, 39.76], [2.61, 3.93, 39.54], [1.15, 12.66, 39.54], [1.15, 10.95, 39.35], [2.61, 10.47, 38.56], [2.62, 6.35, 38.19], [1.13, 0.58, 38.13], [2.59, 1.53, 38.1], [2.6, 3.25, 37.96], [1.17, 6.83, 37.35], [1.15, 8.52, 37.24], [2.6, 9.47, 37.15], [1.15, 3.73, 37.12], [1.12, 12.66, 36.7], [2.6, 12.1, 35.96], [2.61, 10.44, 35.75], [1.27, 6.21, 35.72], [1.15, 4.5, 35.58], [2.57, 3.95, 34.71], [2.61, 12.84, 34.34], [1.1, 13.09, 33.53], [1.01, 1.8, 33.49], [2.51, 2.72, 33.53]], "largest_force_eV_per_A": 0.036}, "notes_on_the_results": {"warnings": ["ZnSnAs₂'s bare levels, and so the dipole, are those of its partly filled plane, and may be far from a real surface's. So may the line-up, where the crystals hardly bond.", "The slab of Si₃N₄ carries a field, by which its levels are put 0.27 eV lower at the interface than in its middle. The values are less sure for that.", "Alone, the slab of Si₃N₄ has states deep in its gap, as a face that isn't fully reconstructed does. Its bare levels, the dipole and the work may therefore be far from a real surface's, and so may the line-up where the crystals hardly bond.", "The joined cell has next to no gap in r²SCAN, so the offsets depend on how the states there are filled.", "The joined cell has rearranged, moving an atom of As in ZnSnAs₂ by 2.5 Å, and another search could end elsewhere.", "The crystals have begun to react or mix, and the values include that. These atoms have lost at least half of their shortest bonds to their own crystal, and are bonded to the other: 1 Zn of ZnSnAs₂ (from As to N)."]}, "run_times": ["structure search with the learned potential PET-MAD and D3 (220 atoms): 1,029 s on 16 vCPUs (AMD EPYC).", "r²SCAN+rVV10 potentials and edges of a bulk crystal in our DFT code, 2 runs (8 to 14 atoms): 6 to 7 s each on 16 vCPUs (AMD EPYC).", "HSE06 band edges of a bulk crystal in our DFT code, 2 runs (8 to 14 atoms): 9 to 12 s each on 16 vCPUs (AMD EPYC).", "r²SCAN+rVV10 relaxation of a slab in our DFT code, 5 runs (80 to 220 atoms): 181 to 2,243 s each on 16 vCPUs (AMD EPYC, Intel Xeon).", "r²SCAN+rVV10 single point of a slab in our DFT code, 5 runs (80 to 220 atoms): 68 to 384 s each on 16 vCPUs (AMD EPYC, Intel Xeon)."]}